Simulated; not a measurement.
{"formula": "Nb6Mo", "space_group": "C2/m", "property": "plasma frequency and Fermi velocity", "method": {"name": "r²SCAN", "program": "The DFT code and BoltzTraP2 26.3.1", "known_error": "In our tests on 28 metals, its plasma frequencies missed the measured ones by 13% in the median and were mostly too high, most of all in the magnets Fe and FeSn, at 1.7 and 2.6 times the measured."}, "notes": ["BoltzTraP2 interpolated the bands from 10473 irreducible k-points. The sums over the Fermi surface are at 300 K, without spin–orbit coupling. The plasma frequency is Drude's, unscreened. All electrons are taken to have one mean free path λ, which isn't calculated. Correlations that make electrons heavier are left out."], "values": {"plasma_frequency_eV": 6.99, "rms_fermi_velocity_1e5_m_per_s": 5.31, "resistivity_times_mean_free_path_1e-16_ohm_m2": 5.79, "lowest_plasma_frequency_eV": 6.24, "highest_plasma_frequency_eV": 7.9, "resistivity_times_mean_free_path_along_best_axis_1e-16_ohm_m2": 4.45, "resistivity_times_mean_free_path_along_worst_axis_1e-16_ohm_m2": 7.42}, "structure": {"cell": {"a": 10.388, "b": 3.268, "c": 7.349, "beta": 98.36}, "sites": [["Nb", "4i", 0.1441, 0, 0.4315], ["Nb", "4i", 0.2927, 0, 0.8609], ["Nb", "4i", 0.4302, 0, 0.2796], ["Mo", "2a", 0, 0, 0]], "relaxed_in": "r²SCAN", "starting_structure": "a guess, made by putting other elements into another crystal's structure, and relaxing or resizing it with learned potentials"}, "ground_state": {"method": "r²SCAN", "program": "dft", "energy_above_hull_meV_per_atom": 5, "magnetic_order": "none"}, "notes_on_the_results": {"notes": ["The plasma frequency is 7.90 eV along b, 6.71 at 23° from c and 6.24 at 23° from the normal to the bc plane, with a root mean square of 6.99.", "The resistivity times λ is 4.45 × 10⁻¹⁶ Ω m² along b, 6.30 at 28° from c and 7.42 at 28° from the normal to the bc plane, with a harmonic mean of 5.79."]}, "run_times": {"this_property": ["r²SCAN single point with band energies, 15 runs (7 atoms, 384 k-points): from 6 s (bands at 162 k-points) to 31 s (bands at 1,745 k-points) on 16 vCPUs, summing to 4.2 min.", "BoltzTraP2, band interpolation and Boltzmann transport, 3 runs (7 atoms, 9 bands): from 6 s (162 irreducible k-points) to 17 s (1,234 irreducible k-points) on 4 vCPUs (AMD EPYC), summing to 33 s.", "BoltzTraP2, band interpolation and Boltzmann transport, 2 runs (7 atoms, 9 bands): 38 s (3,596 irreducible k-points) and 6.3 min (10,473 irreducible k-points) on 32 vCPUs (AMD EPYC).", "Together these used 4.9 vCPU-hours."]}}